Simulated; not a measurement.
{"formula": "MgZn3W4O16", "space_group": "P2", "property": "infrared spectrum", "method": {"name": "r²SCAN, from the harmonic vibrations at Γ and the Born charges", "program": "dft", "known_error": "In our tests of r²SCAN on 200 measured infrared and Raman lines of 41 crystals, half of the frequencies were within 1.6% and nine in ten within 7%, soft ones worst, but no intensity was compared with a measurement."}, "notes": ["By symmetry, the optical modes are 33A + 36B, seen in both Raman and infrared spectra.", "Only a few kinds of bond are examined in naming a mode's motion, so it may also stretch others.", "The lines are at their harmonic, transverse frequencies. Stability away from Γ wasn't calculated. Intensities are areas, averaged over directions and for a mole of the formula as it's written. A relative one has the largest as 100. Brackets give the direction of the field that is absorbed. Only the main shares of the kinetic energy are given.", "The values leave out spin–orbit coupling.", "The remaining notes are on the crystal's structure and ground state.", "In a wide-gap oxide of Ti, V, Nb, Ta, Mo or W, the gap in r²SCAN is typically 0 to 15% below the measured edge of absorption, by our tests."], "caution": "Some of these results are doubtful; see the notes after them.", "structure": {"cell": {"a": 6.757, "b": 5.714, "c": 6.815, "beta": 92.84}, "sites": [["Mg", "1a", 0, 0.0008, 0], ["Zn", "1d", 0.5, 0.0108, 0.5], ["Zn", "2e", 0.2513, 0.6512, 0.7499], ["W", "1b", 0, 0.1482, 0.5], ["W", "1c", 0.5, 0.1477, 0], ["W", "2e", 0.2488, 0.5138, 0.2502], ["O", "2e", 0.0456, 0.7092, 0.1969], ["O", "2e", 0.0491, 0.2247, 0.2353], ["O", "2e", 0.2012, 0.4382, 0.5156], ["O", "2e", 0.2047, 0.9552, 0.5519], ["O", "2e", 0.2957, 0.9554, 0.9484], ["O", "2e", 0.2981, 0.4375, 0.985], ["O", "2e", 0.4517, 0.2255, 0.2651], ["O", "2e", 0.4536, 0.7066, 0.3018]], "relaxed_in": "r²SCAN", "starting_structure": "a guess, made by putting other elements into another crystal's structure, and relaxing or resizing it with learned potentials"}, "values": {"infrared_active_lines": 69, "strongest_line_cm-1": 553, "its_intensity_km_per_mol": 5272, "total_intensity_km_per_mol": 23432, "highest_polar_longitudinal_frequency_cm-1": 912, "lines": [{"frequency_cm-1": 89, "symmetry": "B (⊥ b)", "relative_intensity": 0, "raman_active": true, "kinetic_energy": "W 76%, Zn 17%"}, {"frequency_cm-1": 92, "symmetry": "A (∥ b)", "relative_intensity": 0, "raman_active": true, "kinetic_energy": "W 63%, Zn 30%"}, {"frequency_cm-1": 93, "symmetry": "B (⊥ b)", "relative_intensity": 0, "raman_active": true, "kinetic_energy": "W 70%, Zn 19%"}, {"frequency_cm-1": 98, "symmetry": "A (∥ b)", "relative_intensity": 0, "raman_active": true, "kinetic_energy": "W 53%, Zn 37%"}, {"frequency_cm-1": 101, "symmetry": "B (⊥ b)", "relative_intensity": 0, "raman_active": true, "kinetic_energy": "W 60%, Zn 25%"}, {"frequency_cm-1": 127, "symmetry": "A (∥ b)", "relative_intensity": 0, "raman_active": true, "kinetic_energy": "Zn 57%, W 38%"}, {"frequency_cm-1": 136, "symmetry": "A (∥ b)", "relative_intensity": 0, "raman_active": true, "kinetic_energy": "Zn 45%, W 42%"}, {"frequency_cm-1": 137, "symmetry": "B (⊥ b)", "relative_intensity": 3, "raman_active": true, "kinetic_energy": "Zn 56%, W 29%"}, {"frequency_cm-1": 149, "symmetry": "B (⊥ b)", "relative_intensity": 6, "raman_active": true, "kinetic_energy": "Zn 58%, O 21%, W 19%"}, {"frequency_cm-1": 151, "symmetry": "B (⊥ b)", "relative_intensity": 1, "raman_active": true, "kinetic_energy": "Zn 67%, W 23%"}, {"frequency_cm-1": 156, "symmetry": "A (∥ b)", "relative_intensity": 5, "raman_active": true, "kinetic_energy": "Zn 72%, W 21%"}, {"frequency_cm-1": 164, "symmetry": "B (⊥ b)", "relative_intensity": 1, "raman_active": true, "kinetic_energy": "Zn 53%, W 37%"}, {"frequency_cm-1": 178, "symmetry": "A (∥ b)", "relative_intensity": 2, "raman_active": true, "kinetic_energy": "W 40%, Zn 36%, O 20%"}, {"frequency_cm-1": 178, "symmetry": "B (⊥ b)", "relative_intensity": 1, "raman_active": true, "kinetic_energy": "Zn 64%, W 21%"}, {"frequency_cm-1": 190, "symmetry": "A (∥ b)", "relative_intensity": 0, "raman_active": true, "kinetic_energy": "Zn 45%, W 40%"}, {"frequency_cm-1": 191, "symmetry": "B (⊥ b)", "relative_intensity": 1, "raman_active": true, "kinetic_energy": "O 65%, W 23%"}, {"frequency_cm-1": 197, "symmetry": "B (⊥ b)", "relative_intensity": 4, "raman_active": true, "kinetic_energy": "W 41%, O 29%, Zn 25%"}, {"frequency_cm-1": 213, "symmetry": "A (∥ b)", "relative_intensity": 0, "raman_active": true, "kinetic_energy": "W 46%, Zn 28%, O 26%"}, {"frequency_cm-1": 213, "symmetry": "B (⊥ b)", "relative_intensity": 1, "raman_active": true, "kinetic_energy": "O 70%"}, {"frequency_cm-1": 237, "symmetry": "A (∥ b)", "relative_intensity": 0, "raman_active": true, "kinetic_energy": "O 82%"}, {"frequency_cm-1": 242, "symmetry": "B (⊥ b)", "relative_intensity": 48, "raman_active": true, "kinetic_energy": "O 81%"}, {"frequency_cm-1": 245, "symmetry": "B (⊥ b)", "relative_intensity": 6, "raman_active": true, "kinetic_energy": "O 70%"}, {"frequency_cm-1": 254, "symmetry": "B (⊥ b)", "relative_intensity": 4, "raman_active": true, "kinetic_energy": "O 58%, Mg 16%"}, {"frequency_cm-1": 267, "symmetry": "B (⊥ b)", "relative_intensity": 18, "raman_active": true, "kinetic_energy": "O 88%"}, {"frequency_cm-1": 270, "symmetry": "A (∥ b)", "relative_intensity": 2, "raman_active": true, "kinetic_energy": "Mg 65%, O 23%"}, {"frequency_cm-1": 281, "symmetry": "B (⊥ b)", "relative_intensity": 0, "raman_active": true, "kinetic_energy": "O 72%, W 15%"}, {"frequency_cm-1": 284, "symmetry": "A (∥ b)", "relative_intensity": 0, "raman_active": true, "kinetic_energy": "O 97%"}, {"frequency_cm-1": 285, "symmetry": "A (∥ b)", "relative_intensity": 0, "raman_active": true, "kinetic_energy": "O 75%"}, {"frequency_cm-1": 293, "symmetry": "B (⊥ b)", "relative_intensity": 2, "raman_active": true, "kinetic_energy": "O 50%, Mg 23%, W 16%"}, {"frequency_cm-1": 308, "symmetry": "A (∥ b)", "relative_intensity": 0, "raman_active": true, "kinetic_energy": "O 90%"}, {"frequency_cm-1": 313, "symmetry": "B (⊥ b)", "relative_intensity": 1, "raman_active": true, "kinetic_energy": "O 81%"}, {"frequency_cm-1": 317, "symmetry": "B (⊥ b)", "relative_intensity": 0, "raman_active": true, "kinetic_energy": "O 94%"}, {"frequency_cm-1": 325, "symmetry": "A (∥ b)", "relative_intensity": 15, "raman_active": true, "kinetic_energy": "O 94%"}, {"frequency_cm-1": 336, "symmetry": "B (⊥ b)", "relative_intensity": 4, "raman_active": true, "kinetic_energy": "O 66%, Mg 22%"}, {"frequency_cm-1": 339, "symmetry": "A (∥ b)", "relative_intensity": 4, "raman_active": true, "kinetic_energy": "O 92%"}, {"frequency_cm-1": 342, "symmetry": "A (∥ b)", "relative_intensity": 10, "raman_active": true, "kinetic_energy": "O 91%"}, {"frequency_cm-1": 346, "symmetry": "B (⊥ b)", "relative_intensity": 2, "raman_active": true, "kinetic_energy": "O 81%"}, {"frequency_cm-1": 347, "symmetry": "A (∥ b)", "relative_intensity": 0, "raman_active": true, "kinetic_energy": "O 97%"}, {"frequency_cm-1": 362, "symmetry": "A (∥ b)", "relative_intensity": 1, "raman_active": true, "kinetic_energy": "O 90%"}, {"frequency_cm-1": 370, "symmetry": "B (⊥ b)", "relative_intensity": 1, "raman_active": true, "kinetic_energy": "O 78%"}, {"frequency_cm-1": 383, "symmetry": "B (⊥ b)", "relative_intensity": 3, "raman_active": true, "kinetic_energy": "O 58%, Mg 40%"}, {"frequency_cm-1": 414, "symmetry": "A (∥ b)", "relative_intensity": 0, "raman_active": true, "kinetic_energy": "O 97%"}, {"frequency_cm-1": 428, "symmetry": "A (∥ b)", "relative_intensity": 0, "raman_active": true, "kinetic_energy": "O 95%"}, {"frequency_cm-1": 432, "symmetry": "B (⊥ b)", "relative_intensity": 0, "raman_active": true, "kinetic_energy": "O 95%"}, {"frequency_cm-1": 435, "symmetry": "A (∥ b)", "relative_intensity": 3, "raman_active": true, "kinetic_energy": "O 99%"}, {"frequency_cm-1": 446, "symmetry": "B (⊥ b)", "relative_intensity": 0, "raman_active": true, "kinetic_energy": "O 91%"}, {"frequency_cm-1": 447, "symmetry": "A (∥ b)", "relative_intensity": 2, "raman_active": true, "kinetic_energy": "O 96%"}, {"frequency_cm-1": 458, "symmetry": "B (⊥ b)", "relative_intensity": 8, "raman_active": true, "kinetic_energy": "O 96%"}, {"frequency_cm-1": 509, "symmetry": "B (⊥ b)", "relative_intensity": 0, "raman_active": true, "kinetic_energy": "O 98%"}, {"frequency_cm-1": 509, "symmetry": "A (∥ b)", "relative_intensity": 20, "raman_active": true, "kinetic_energy": "O 96%"}, {"frequency_cm-1": 544, "symmetry": "A (∥ b)", "relative_intensity": 0, "raman_active": true, "kinetic_energy": "O 99%"}, {"frequency_cm-1": 546, "symmetry": "B (⊥ b)", "relative_intensity": 8, "raman_active": true, "kinetic_energy": "O 97%"}, {"frequency_cm-1": 547, "symmetry": "A (∥ b)", "relative_intensity": 0, "raman_active": true, "kinetic_energy": "O 98%", "motion": "stretches W–O"}, {"frequency_cm-1": 553, "symmetry": "B (⊥ b)", "relative_intensity": 100, "raman_active": true, "kinetic_energy": "O 90%", "motion": "stretches W–O"}, {"frequency_cm-1": 626, "symmetry": "A (∥ b)", "relative_intensity": 0, "raman_active": true, "kinetic_energy": "O 93%", "motion": "stretches W–O"}, {"frequency_cm-1": 630, "symmetry": "B (⊥ b)", "relative_intensity": 0, "raman_active": true, "kinetic_energy": "O 92%", "motion": "stretches W–O"}, {"frequency_cm-1": 664, "symmetry": "A (∥ b)", "relative_intensity": 47, "raman_active": true, "kinetic_energy": "O 96%", "motion": "stretches W–O"}, {"frequency_cm-1": 668, "symmetry": "B (⊥ b)", "relative_intensity": 0, "raman_active": true, "kinetic_energy": "O 97%", "motion": "stretches W–O"}, {"frequency_cm-1": 709, "symmetry": "A (∥ b)", "relative_intensity": 0, "raman_active": true, "kinetic_energy": "O 96%", "motion": "stretches W–O"}, {"frequency_cm-1": 711, "symmetry": "A (∥ b)", "relative_intensity": 0, "raman_active": true, "kinetic_energy": "O 97%", "motion": "stretches W–O"}, {"frequency_cm-1": 712, "symmetry": "B (⊥ b)", "relative_intensity": 2, "raman_active": true, "kinetic_energy": "O 95%", "motion": "stretches W–O"}, {"frequency_cm-1": 762, "symmetry": "B (⊥ b)", "relative_intensity": 84, "raman_active": true, "kinetic_energy": "O 89%", "motion": "stretches W–O"}, {"frequency_cm-1": 788, "symmetry": "B (⊥ b)", "relative_intensity": 0, "raman_active": true, "kinetic_energy": "O 91%", "motion": "stretches W–O"}, {"frequency_cm-1": 807, "symmetry": "A (∥ b)", "relative_intensity": 0, "raman_active": true, "kinetic_energy": "O 93%", "motion": "stretches W–O"}, {"frequency_cm-1": 818, "symmetry": "B (⊥ b)", "relative_intensity": 1, "raman_active": true, "kinetic_energy": "O 93%", "motion": "stretches W–O"}, {"frequency_cm-1": 863, "symmetry": "A (∥ b)", "relative_intensity": 14, "raman_active": true, "kinetic_energy": "O 99%", "motion": "stretches W–O"}, {"frequency_cm-1": 888, "symmetry": "A (∥ b)", "relative_intensity": 0, "raman_active": true, "kinetic_energy": "O 97%", "motion": "stretches W–O"}, {"frequency_cm-1": 889, "symmetry": "B (⊥ b)", "relative_intensity": 0, "raman_active": true, "kinetic_energy": "O 96%", "motion": "stretches W–O"}, {"frequency_cm-1": 908, "symmetry": "A (∥ b)", "relative_intensity": 0, "raman_active": true, "kinetic_energy": "O 97%", "motion": "stretches W–O"}]}, "ground_state": {"method": "r²SCAN", "program": "dft", "energy_above_hull_meV_per_atom": 0, "magnetic_order": "none"}, "notes_on_the_results": {"notes": ["The second strongest line, at 762 cm⁻¹, is 84% as strong as the strongest, so a small error could make them change places.", "The Born charges, as means over directions and each element's atoms, are 2.65 for Mg, 2.87 for Zn, 6.07 for W and −2.22 for O. A line's dipole needn't follow from the mean Born charges, since their principal values run from 4.80 to 7.63 for W and from −4.14 to −0.99 for O."]}, "run_times": {"this_property": ["r²SCAN DFPT Γ-point phonons, permittivity and Born charges with their ground state (24 atoms, 36 k-points, further k-points of its own for the field's response): 75 s on 16 vCPUs (AMD EPYC)."]}}